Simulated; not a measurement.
{"property": "local vibrational modes of a defect", "host": "zinc-blende GaAs", "formula": "GaAs", "defect": "Be on a site of Ga paired with Ga on a site of As", "symbol": "Be_Ga–Ga_As", "charge": "0", "method": "Plane-wave PAW DFT in VASP 6.6.1, in the meta-GGA r²SCAN, was to relax the defect in a supercell, of 64 sites with a 2×2×2 k-mesh, and find its modes by finite displacements. The form and spin that it starts from were the lowest at this charge in HSE06, in a search of many sites, shapes and spins in our DFT code, on an earlier build, in which this charge is stable for some Fermi levels. That leaves out states whose carrier spreads into the host's bands. Such a search misses a lower form in about 4% of cases.", "no_result_in_r²SCAN_in_that_cell": "Its highest filled level and its lowest empty one nearly coincide. So it has no wavenumbers here, which doesn't show that the real defect lacks local modes.", "run_times": ["r²SCAN relaxation, force constants and local modes, in VASP, with no result: 1,937 s on 32 vCPUs (Intel Xeon)."]}